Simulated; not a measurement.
{"material": "Fd-3m ZrMo₂(100) on I4/mmm Sr₂TiO₄(001)", "family": "metals on semiconductors and insulators", "design": {"substrate": "Sr2TiO4", "film": "ZrMo2", "fit": 1}, "method": "One abrupt interface between two stoichiometric slabs in vacuum, at 0 K, with the film strained to the substrate. Indices are on the axes of each space group's standard setting. Each crystal was relaxed beforehand in r²SCAN+rVV10 in VASP. The learned potential PET-MAD ranked its faces and endings, and with D3 chose the arrangement, and but for magnetic metals and some other magnets set the film's thinning and inner displacements and each slab's far face, which DFT holds as they are. r²SCAN+rVV10 in our DFT code (PAW, 480 eV, dipole correction) relaxed up to 6 Å on each side of the interface, and the same atoms of each slab alone, for up to three pairs of endings. The values are those of the pair with the highest work of separation less the cost of its two cuts, which is the potential's less what the bare slabs gain in DFT. Band edges are those of the unstrained bulk crystals in HSE06, plus any spin–orbit shift from r²SCAN in VASP, lined up by the atoms' potentials in each slab's middle, and followed to the interface along any field there.", "check_against_measurements": {"summary": "The barriers were compared with published measurements on 249 pairs, whatever face was measured and with a pair's two barriers related by its measured gap, and were 0.45 eV off for electrons and 0.53 for holes (root mean square), with the largest misses on wide gaps. Their differences between two substrates under one metal beat predicting none, though for electrons only narrowly without the gaps of over 5 eV, but those between two metals on one substrate didn't: they were 0.44 eV off against 0.38, though 70% of those measured at 0.2 eV or more had the right sign. The works were compared with those of 62 pairs, mostly from liquid drops on ceramics or glass and then raised by 28% (the median by which the solid metals' calculated surface energies exceed their liquids' measured surface tensions), and were 0.76 J/m² too high on average, most of all on nitrides, SiC and diamond, and their differences were worse than predicting none (1.04 against 0.54 J/m²). The dipole is unchecked. Where two metals' barriers were calculated to differ by 0.65 eV or more, the measured difference was typically a third of that, so a ranking of metals is the calculation's, and may not hold in real contacts. The 25 electron barriers that were calculated at 0.6 eV or less, with 1.5 eV or more for holes, were 0.5 eV too low on average. About a fifth of the library was added after this comparison: most of its magnets, ordered alloys and semimetals, every crystal of over 24 atoms, and those with Pr, Nd or a noble gas. Eleven electron barriers with those metals, seven of them Cr's, were then 0.77 eV off, or 0.43 without Cr on BN, which was 2.2 eV too low. Three more were stopped unfinished.", "properties": {"electron barrier": {"bar": "missed, with an error in a change of substrate of 0.63 eV, against a bar of 0.40 and 1.31 for predicting no change", "least_change_taken_as_resolved": "0.65 eV"}, "hole barrier": {"bar": "missed, with an error in a change of substrate of 0.80 eV, against a bar of 0.40 and 1.71 for predicting no change", "least_change_taken_as_resolved": "0.8 eV"}}, "failed": {"a barrier's change between two metals on one substrate": "an error of 0.44 eV, against a bar of 0.40 and 0.38 for predicting no change", "work of separation": "an error in a change of 1.04 J/m², against a bar of 0.45 and 0.54 for predicting no change"}}, "known_limit": "Against measurements of liquid metals on crystals with a gap, this method's works of separation did worse than predicting no change. They are those of ideal, clean faces, and can be many times the measured ones, above all on diamond, SiC and nitrides. Our DFT code often warns that a k-mesh, which is shifted off Γ, lacks the crystal's symmetry. For 107 bulk crystals with that warning, the HSE06 gaps were within 0.1 eV of VASP's. Its effect on the slabs is untested.", "warnings": ["Nothing tests how far the two crystals would react in time, or whether this interface could be grown. Other faces, endings or oxygen contents can give very different values."], "caution": "Some of these results are doubtful; see the notes after them.", "substrate": {"formula": "Sr2TiO4", "space_group": "I4/mmm", "lattice_lengths_A": [3.881, 3.881, 12.579], "face": "(001)", "cells_in_the_ending": 1, "outer_planes_before_relaxing": "SrO, TiO₂ at 2.0 Å", "on_the_relaxed_bare_face": "each element's outermost atom lies at a depth of 0.0 Å for O, 0.2 Å for Sr and 1.9 Å for Ti", "hse06_gap_eV": 3.53, "r2scan_rvv10_gap_without_spin_orbit_coupling_eV": 2.43, "spin_orbit_coupling_included": true, "bare_ionisation_energy_eV": 4.86, "bare_electron_affinity_eV": 1.32}, "film": {"formula": "ZrMo2", "space_group": "Fd-3m", "lattice_lengths_A": [7.587, 7.587, 7.587], "face": "(100)", "cells_in_the_ending": 1, "outer_planes_before_relaxing": "Zr, Mo₂ at 0.9 Å, Zr at 1.9 Å, Mo₂ at 2.8 Å", "on_the_relaxed_bare_face": "each element's outermost atom lies at a depth of 0.0 Å for Zr and 0.8 Å for Mo", "note": "The lattice lengths are the unstrained crystal's, and the bare levels the strained film's.", "bare_work_function_eV": 3.48}, "fit": "1 cell of ZrMo₂(100) on 2 of Sr₂TiO₄(001), with [01-1] along [1-10], in 30.1 Å² and 63 atoms; the film is strained by +2.3% and +2.3% in the plane and −2.1% along its normal", "values": {"electron_barrier_eV": 0.23, "hole_barrier_eV": 3.3, "work_of_separation_J_per_m2": 1.86, "shortest_distance_across_A": 2.03, "interface_dipole_eV": 1.93}, "standard_errors": {"electron_barrier_eV": 0.2, "hole_barrier_eV": 0.2, "interface_dipole_eV": 0.2}, "definitions": {"electron_barrier_eV": "The substrate's conduction edge less the Fermi level.", "hole_barrier_eV": "The Fermi level less the substrate's valence edge.", "work_of_separation_J_per_m2": "The energy to part the interface into two relaxed slabs, with the film still strained.", "shortest_distance_across_A": "The shortest distance between an atom of the substrate and one of the film.", "interface_dipole_eV": "How far joining raises the film's levels against the substrate's, from where a common vacuum level puts them.", "standard_errors": "Rough allowances for tied endings, a field in a slab, charge in r²SCAN's bands or a semimetal's gap on the k-mesh. They aren't statistical, and leave out the method's own error."}, "search": ["the learned potential PET-MAD, with D3's dispersion, relaxed 32 placings of 2 pairs of endings, and has a work of separation of 2.00 J/m² for this one", "Sr₂TiO₄ ends, before relaxing and in one cell of its face, in SrO, TiO₂ at 2.0 Å", "ZrMo₂ ends, before relaxing and in one cell of its face, in Zr, Mo₂ at 0.9 Å, Zr at 1.9 Å, Mo₂ at 2.8 Å"], "other_endings": ["in the same DFT with ZrMo₂ ending in Mo₂, Zr at 0.9 Å, Mo₂ at 1.9 Å, Zr at 2.8 Å, which ranks 0.18 J/m² behind: electron barrier 0.02 eV, hole barrier 3.51 eV, dipole +2.47 eV and work of separation 1.66 J/m², with a bare work function of 3.82 eV for ZrMo₂ and Mo–O nearest across (its joined cell's furthest atom, of Mo, moved 0.52 Å; less sure, for charge in r²SCAN's own bands)"], "bonding": "shortest distance across 2.03 Å (Zr–O, the film's atom first); contacts within 1.17 times their covalent radii and 0.7 Å of both atoms' shortest: Zr–O 3.3 per nm² at 2.03 Å, Mo–Sr 6.6 per nm² at 3.57–3.58 Å, Zr–Sr 3.3 per nm² at 4.04 Å", "structure": {"cell_A": [[3.881, 3.881, 0.0], [-3.881, 3.881, 0.0], [0.0, 0.0, 44.8]], "symbols": "O Sr Ti O O Sr O O Sr Ti O O Sr O O Sr Ti O O Sr O O Sr Ti O O Sr O O Sr Ti O O Sr O O Sr Ti O O Sr O Mo Mo Zr Mo Mo Zr Mo Mo Zr Mo Mo Zr Mo Mo Zr Mo Mo Zr Mo Mo Zr", "substrate_atoms": 42, "positions_from_the_learned_potential_A": [[3.87, 3.88, 7.23], [1.95, 1.95, 7.4], [0.0, 0.0, 9.17], [-1.94, 3.88, 9.19], [-0.0, 1.94, 9.19], [1.94, 1.94, 11.03], [3.88, 3.88, 11.19], [1.94, 1.94, 13.5], [0.0, 0.0, 13.66], [1.94, 1.94, 15.49], [0.0, 1.94, 15.49], [-1.94, 3.88, 15.49], [0.0, 0.0, 17.32], [1.94, 1.94, 17.48], [0.0, 7.75, 19.81], [-1.93, 5.83, 19.95], [-3.88, 3.88, 21.68], [-1.96, 3.89, 21.81], [0.01, 1.91, 21.8], [-1.93, 5.83, 23.67], [-3.87, 3.89, 23.95], [-0.01, 3.88, 7.23], [-1.94, 1.95, 7.4], [0.0, 3.89, 9.17], [1.94, 3.88, 9.19], [-0.0, 5.82, 9.19], [-1.94, 1.94, 11.03], [-0.0, 3.88, 11.19], [-1.94, 1.94, 13.5], [0.0, 3.88, 13.66], [-1.94, 1.94, 15.49], [0.0, 5.82, 15.49], [1.94, 3.88, 15.49], [0.0, 3.88, 17.32], [-1.94, 1.94, 17.48], [0.01, 3.88, 19.81], [-1.94, 1.94, 19.94], [0.0, 3.88, 21.85], [1.97, 3.88, 21.82], [0.0, 5.85, 21.82], [-1.93, 1.95, 23.58], [-0.0, 3.87, 23.7], [2.82, 2.83, 37.53], [1.09, 1.1, 37.57], [0.03, 3.91, 36.8], [-0.93, 1.01, 35.95], [-2.87, 2.94, 35.95], [-1.91, 5.85, 34.97], [-0.94, 2.94, 34.12], [1.0, 4.89, 34.12], [0.03, 0.03, 33.17], [-0.94, 4.89, 32.24], [1.0, 2.94, 32.24], [-1.91, 1.98, 31.31], [2.94, 2.95, 30.37], [1.0, 1.0, 30.38], [0.03, 3.91, 29.49], [-0.94, 1.01, 28.56], [-2.87, 2.93, 28.56], [1.97, 1.97, 27.66], [-0.86, 3.02, 26.83], [0.92, 4.8, 26.84], [-3.85, 3.9, 25.96]], "relaxed_positions_A": [[3.87, 3.88, 7.23], [1.95, 1.95, 7.4], [0.0, 0.0, 9.17], [-1.94, 3.88, 9.19], [-0.0, 1.94, 9.19], [1.94, 1.94, 11.03], [3.88, 3.88, 11.19], [1.94, 1.94, 13.5], [0.0, 0.0, 13.66], [1.94, 1.94, 15.49], [0.0, 1.94, 15.49], [-1.94, 3.88, 15.49], [0.0, 0.0, 17.32], [1.94, 1.94, 17.48], [0.0, 7.76, 19.78], [-1.94, 5.82, 19.95], [-3.88, 3.88, 21.67], [-1.96, 3.89, 21.79], [0.01, 1.92, 21.79], [-1.93, 5.83, 23.67], [-3.87, 3.89, 23.94], [-0.01, 3.88, 7.23], [-1.94, 1.95, 7.4], [0.0, 3.89, 9.17], [1.94, 3.88, 9.19], [-0.0, 5.82, 9.19], [-1.94, 1.94, 11.03], [-0.0, 3.88, 11.19], [-1.94, 1.94, 13.5], [0.0, 3.88, 13.66], [-1.94, 1.94, 15.49], [0.0, 5.82, 15.49], [1.94, 3.88, 15.49], [0.0, 3.88, 17.32], [-1.94, 1.94, 17.48], [0.01, 3.88, 19.79], [-1.94, 1.94, 19.94], [0.0, 3.88, 21.84], [1.97, 3.88, 21.8], [0.0, 5.85, 21.8], [-1.93, 1.95, 23.58], [-0.0, 3.88, 23.69], [2.82, 2.83, 37.54], [1.08, 1.09, 37.58], [0.02, 3.91, 36.81], [-0.94, 1.0, 35.97], [-2.87, 2.93, 35.96], [-1.92, 5.85, 34.98], [-0.95, 2.93, 34.13], [1.0, 4.88, 34.13], [0.02, 0.02, 33.19], [-0.95, 4.88, 32.25], [0.99, 2.94, 32.25], [-1.92, 1.97, 31.32], [2.94, 2.94, 30.42], [0.98, 0.99, 30.42], [0.02, 3.91, 29.5], [-0.95, 1.0, 28.56], [-2.88, 2.93, 28.56], [1.96, 1.96, 27.71], [-0.88, 3.0, 26.84], [0.93, 4.81, 26.85], [-3.86, 3.9, 25.97]], "largest_force_eV_per_A": 0.03}, "notes_on_the_results": {"warnings": ["The Fermi level has reached r²SCAN's own conduction band, whose carriers hold it back, so the barriers are less sure. The edges are read just behind the relaxed atoms."]}, "run_times": ["structure search with the learned potential PET-MAD and D3 (63 atoms): 125 s on 16 vCPUs (AMD EPYC).", "r²SCAN+rVV10 potentials and edges of a bulk crystal in our DFT code (7 atoms): 4 s on 16 vCPUs (AMD EPYC).", "HSE06 band edges of a bulk crystal in our DFT code (7 atoms): 5 s on 16 vCPUs (AMD EPYC).", "r²SCAN+rVV10 relaxation of a slab in our DFT code, 5 runs (21 to 63 atoms): 34 to 206 s each on 16 vCPUs (AMD EPYC).", "r²SCAN+rVV10 single point of a slab in our DFT code, 5 runs (21 to 63 atoms): 27 to 174 s each on 16 vCPUs (AMD EPYC)."]}